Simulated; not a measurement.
{"property": "local vibrational modes of a defect", "host": "Hf₀.₅Zr₀.₅O₂ in hafnia's polar orthorhombic form, with Hf and Zr in alternate (001) planes", "formula": "HfZrO4", "defect": "W on a site of Hf paired with an interstitial O", "symbol": "W_Hf–O_i", "charge": "0", "space_group_of_the_host": "Pc", "series": ["Local modes of an interstitial O paired with another defect, in Hf₀.₅Zr₀.₅O₂ in hafnia's polar orthorhombic form, with Hf and Zr in alternate (001) planes", "Local modes of W_Hf–O_i in Hf₀.₅Zr₀.₅O₂ in hafnia's polar orthorhombic form, with Hf and Zr in alternate (001) planes, by charge", "Local modes of W_Hf–O_i(0) across hosts"], "method": "Every value is calculated by DFT, and not measured, in the plane-wave PAW program VASP 6.6.1, and is in the meta-GGA r²SCAN unless it's under another method's name. The cell has 96 sites, on the lattice of r²SCAN in our DFT code, with one mean-value k-point, a cutoff of 500 eV and the PAW files Hf_sv_GW, O_GW_new, W_sv_GW and Zr_sv_GW. Each run began with a rough one in PBEsol. The form and spin that it starts from were the lowest at this charge in HSE06, in a search of many sites, shapes and spins in our DFT code, on an earlier build, in which this charge is stable for some Fermi levels. That leaves out states whose carrier spreads into the host's bands. Such a search misses a lower form in about 4% of cases. r²SCAN relaxed that start, and moved the light atom (O#1) by ±0.02 Å along three axes. The other force constants began as the perfect supercell's in r²SCAN, with guessed springs for new bonds. Those that a local mode needs were then calculated, by further moves along it, until at least 95% of it lay along calculated moves. That analysis is by our own code. To compare methods, the screened hybrid HSE06 and the GGAs PBEsol and RPBE were each set to relax the defect in that cell, and to move it there along the highest of those modes, up to three (only the highest of a degenerate set), allowing for a small change in their shape. All keep that one lattice. Each method's own would change its values. There is no dispersion term, spin–orbit coupling, temperature or zero-point expansion of the lattice.", "lab_check": "For modes of heavier atoms, r²SCAN passed a check against 45 measured lines in semiconductors, with none in an oxide. It found no mode for one. Its harmonic values of the rest were 2.0% off on average and 9% at worst, and its changes between defects in one host were 8% off, with the right sign in 269 of the 270 that were over 3%. HSE06 was about 2% off, and PBEsol and RPBE 3 to 4% too low. Over both H and heavier atoms, 45 isotope shifts were 4.6% off. Most of the measured lines were read in abstracts, reviews and tables, and no mode in a gap of the host's bands was among them.", "known_error": "In 95 defects in oxides, nitrides and other crystals with wide gaps, a cell of about twice this size changed local modes by 0.5% on average and 2.6% at most, but for one that relaxed otherwise. A 2×2×2 k-mesh changed those of about 120 defects by 0.2% on average and 3% at most. Harder PAW files at 950 eV changed 115 defects' modes by 0.5% on average and 7% at most. Moving every atom changed three defects' by at most 0.2%. A mode near a band's edge can count as local in one cell and not in another, and one can be missed if it's weakly localised, above all in a gap, or if it lies mostly on a displaced neighbour. Under 1,000 cm⁻¹ HSE06's values, which come from its forces, are now and then rough. ", "definitions": "A local mode here lies outside the perfect crystal's phonon bands (over 1% above their top, or in a gap and 2.5% clear of them), and has at least 30% of its kinetic energy on the light atoms and their neighbours. The defect's other atoms may have modes of their own, which are given apart, and only where they were calculated and lie over 2% above the bands. The point group is that of the atoms within about 3 Å of the defect, to 0.05 Å. Modes that it makes degenerate are given as one, at their mean, since the cell's shape and its k-points can split them, and can lower the point group too. Wavenumbers are harmonic unless they're called anharmonic, and are for each element's commonest isotope. Whether a mode shows in infrared absorption or Raman scattering isn't calculated. A light atom's force constants and own wavenumbers are with every other atom held, along its three principal axes, and aren't lines of a spectrum. Its quartiles are those of the wavenumbers among which its kinetic energy along that axis is shared once all atoms move. Inside the host's bands these are rough, since they rest mostly on the perfect crystal's force constants, and are no sharp lines. A small v is a vacancy.", "structure_in_r²SCAN": {"shape": "One O lies between the sites, with 1 W at 1.92 Å, 1 Hf at 2.18 Å, 1 Zr at 2.21 Å and 7 O at 2.28 to 2.75 Å. One W lies 0.30 Å from a 7-fold site of Hf, with 7 O at 1.82 to 2.22 Å. One O lies between the sites, with 1 W at 1.82 Å, 8 O at 2.28 to 2.87 Å and 2 Zr at 2.40 Å. A 3-fold site of O is empty, 1.19 Å from the O, 1.91 Å from the W and 1.25 Å from the O.", "point_group": "C1", "atoms_Å": {"O#1": "0.000 0.000 0.000", "W#2": "0.902 -0.392 1.534", "O#3": "0.196 1.376 1.810", "Zr#4": "0.521 1.989 -1.242", "Zr#5": "-2.058 -0.636 -1.066", "O#6": "-1.149 -2.147 -0.107", "O#7": "1.471 0.393 -2.014", "O#8": "-1.256 1.053 -1.942", "O#9": "1.746 -1.926 0.212", "O#10": "2.563 0.343 0.856", "O#11": "-2.601 0.358 0.793", "O#12": "-0.075 -4.072 0.759"}, "largest_force_left_eV/Å": 0.009}, "electrons_in_r²SCAN": {"net_spin_μB": 0, "least_gap_within_one_spin_at_the_k_point_eV": 2.99, "energies_of_other_net_spins_above_it_unrelaxed_eV": {"2 μB": 2.91}}, "top_of_the_host's_phonon_bands_in_r²SCAN": "784 cm⁻¹, from the force constants of a perfect cell of 144 sites. Those lack the long-range field of the longest longitudinal optical waves, which may lie higher, or in a gap. Without that field a gap among the optical bands can also close, and a mode in it then isn't listed.", "local_modes": [{"r²SCAN_wavenumber_cm⁻¹": 848, "degeneracy": 1, "lies": "8% above the host's phonon bands", "motion": "It mainly stretches W#2–O#1.", "shares_of_its_kinetic_energy": {"O#1": 0.35, "O#6": 0.18, "O#3": 0.17, "O#12": 0.06, "O#10": 0.05, "O#8": 0.02}, "moves_for_a_longest_of_1": {"O#1": "-0.50 0.01 -0.87", "W#2": "0.03 -0.04 0.04", "O#3": "-0.28 0.57 0.26", "O#6": "-0.03 0.53 -0.48", "O#7": "-0.09 0.07 0.06", "O#8": "0.02 -0.15 0.18", "O#9": "0.02 -0.11 -0.13", "O#10": "0.32 0.20 -0.06", "O#11": "0.06 0.02 -0.06", "O#12": "0.22 -0.33 0.09"}, "changes_of_bonds_with_those_moves": {"O#1–W#2": 1.03, "O#1–O#3": 1.26, "O#1–Zr#4": -0.34, "O#1–Zr#5": -0.81, "O#1–O#6": -0.7, "O#1–O#7": -0.49, "O#1–O#8": -1.12, "O#1–O#9": 0.49, "O#1–O#10": 1.05, "O#1–O#11": -0.29}, "isotopes_in_r²SCAN": [{"change": "¹⁸O in place of ¹⁶O at O#1", "wavenumber_cm⁻¹": 836, "shift_cm⁻¹": -12.5}], "by_method_cm⁻¹": {"r²SCAN": 848, "HSE06": 858, "PBEsol": 823, "RPBE": 832}, "methods'_range_as_%_of_their_mean": 4.1}, {"r²SCAN_wavenumber_cm⁻¹": 819, "degeneracy": 1, "lies": "5% above the host's phonon bands, but so near them that the longest longitudinal optical waves, which the cell lacks, may reach it", "motion": "It's mostly a motion of other atoms, with under a tenth of its kinetic energy on O#1.", "shares_of_its_kinetic_energy": {"O#6": 0.37, "O#12": 0.18, "O#3": 0.1, "O#1": 0.08, "O#10": 0.04}, "moves_for_a_longest_of_1": {"O#1": "-0.19 0.07 -0.43", "O#3": "-0.23 0.44 0.18", "Zr#5": "-0.02 0.04 -0.03", "O#6": "-0.02 -0.72 0.70", "O#8": "0.08 0.03 0.03", "O#9": "-0.02 -0.14 -0.12", "O#10": "0.29 0.18 -0.05", "O#11": "0.01 0.05 0.05", "O#12": "-0.41 0.54 -0.17"}, "changes_of_bonds_with_those_moves": {"O#1–W#2": 0.49, "O#1–O#3": 0.7, "O#1–Zr#4": -0.24, "O#1–Zr#5": -0.31, "O#1–O#6": 0.56, "O#1–O#7": -0.26, "O#1–O#8": -0.5, "O#1–O#9": 0.29, "O#1–O#10": 0.58}, "isotopes_in_r²SCAN": [{"change": "¹⁸O in place of ¹⁶O at O#1", "wavenumber_cm⁻¹": 814, "shift_cm⁻¹": -5.6}, {"change": "¹⁸O in place of ¹⁶O at O#6", "wavenumber_cm⁻¹": 800, "shift_cm⁻¹": -19.1}], "by_method_cm⁻¹": {"r²SCAN": 819, "HSE06": 821, "PBEsol": 796, "RPBE": 804}, "methods'_range_as_%_of_their_mean": 3.1}], "light_atoms_in_r²SCAN": [{"atom": "O#1", "neighbours_Å": {"W#2": 1.822, "O#3": 2.282, "Zr#4": 2.402, "Zr#5": 2.403, "O#6": 2.438, "O#7": 2.524, "O#8": 2.542, "O#9": 2.608, "O#10": 2.724, "O#11": 2.743}, "principal_axes": [{"axis": "-0.48 0.06 -0.87", "force_constant_eV/Å²": 30.6, "own_wavenumber_cm⁻¹": 721, "quartiles_cm⁻¹": [620, 750, 850]}, {"axis": "-0.40 0.87 0.28", "force_constant_eV/Å²": 9.69, "own_wavenumber_cm⁻¹": 406, "quartiles_cm⁻¹": [240, 350, 490]}, {"axis": "0.78 0.49 -0.40", "force_constant_eV/Å²": 7.49, "own_wavenumber_cm⁻¹": 357, "quartiles_cm⁻¹": [220, 340, 420]}]}], "bonds_by_method_Å": {"O#1–W#2": {"r²SCAN": 1.822, "HSE06": 1.812, "PBEsol": 1.829, "RPBE": 1.827}}, "host_crystal": {"primitive_cell_Å": ["0.0000 5.0511 0.0000", "-0.0077 0.0000 5.0781", "5.2654 0.0000 -0.0080"], "supercell_matrices": {"96 sites": [[0, 0, 2], [1, 2, 0], [-2, 0, 1]]}}, "run_times": ["r²SCAN relaxation, force constants and local modes, in VASP, in the small cell (97 atoms): 6,195 s on 16 vCPUs (Intel Xeon).", "HSE06 relaxation and displacements, in VASP, in the small cell (97 atoms): 10,359 s on 32 vCPUs (AMD EPYC).", "PBEsol relaxation and displacements, in VASP, in the small cell (97 atoms): 1,363 s on 16 vCPUs (AMD EPYC).", "RPBE relaxation and displacements, in VASP, in the small cell (97 atoms): 1,786 s on 16 vCPUs (AMD EPYC).", "r²SCAN single point at another spin, in VASP, in the small cell (97 atoms): 464 s on 16 vCPUs (AMD EPYC)."]}